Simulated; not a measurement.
{"formula": "Mg31ZnO32", "space_group": "Pm-3m", "property": "lattice thermal conductivity", "of": {"temperature_K": 300}, "method": {"name": "the phonons' Boltzmann equation with three-phonon, four-phonon and isotope scattering, and wave-like tunnelling between branches, on forces from r²SCAN", "program": "The DFT code, phono3py 4.13 and FourPhonon 1.3, with our own scripts for the force constants", "known_error": "In our test of r²SCAN near 300 K on 44 crystals that are bonded in three dimensions, it lay typically 13% above single crystals' measured values and 50% above polycrystals', and one in ten was off by a factor of 2."}, "notes": ["Mg and Zn are ordered here on sites with like surroundings, over which a real sample may mix them at random. The conductivity is the ordered model's. Scattering by disorder is left out, so the disordered alloy's may be several times lower, above all where it mixes unlike masses.", "The conductivity is a mean over directions, for the perfect lattice as it is at 0 K, whether or not that survives to this temperature.", "The force constants were fitted to the forces in 22 randomly displaced supercells, with Born charges found by perturbation theory with r²SCAN.", "The strongest bonds set the cubic forces' share, which says little of a loosely held atom.", "The carriers' medians are weighted by the heat that each mode carries, and that of the free path needn't be the product of the other two. These medians follow whichever modes still carry the heat, so more scattering can raise them.", "Branches are counted from the lowest at each wavevector.", "The phonons' mesh has 125 wavevectors, and a listed mode's share of the heat is that of all its equivalent wavevectors together. The modes nearest Γ also stand for the longer waves that the mesh misses, so their shares, and those of the lowest frequencies, depend on the mesh.", "Tunnelling between branches is in the conductivity, and is left out of the shares of the heat and of the medians.", "The grains' walls are taken to scatter every phonon.", "This cell is nearly made up of copies of a smaller one, whose branches it folds together, so tunnelling's share isn't settled. In our test, on structures that a learned potential relaxed and with its forces, practically pure MgO, Si and AlN in cells of 16 to 64 atoms got 11 to 25% less conductivity than in their own cells, and up to 22% of it counted as tunnelling, against under 1%.", "An element's sites are numbered in the order in which the structure lists them.", "Wavevectors q are in the reciprocal axes of the conventional cell.", "The remaining notes are on the crystal's structure and ground state.", "The gap in r²SCAN is typically 20 to 30% too narrow, by our tests."], "values": {"conductivity_W_per_m_K": 34, "isotopically_pure_conductivity_W_per_m_K": 35, "conductivity_in_100_nm_grains_W_per_m_K": 16, "frequency_below_which_heat_is_carried_in_100_nm_grains_cm-1": {"50%": 230, "90%": 443}, "percent_of_heat_by_the_lowest_three_branches_in_100_nm_grains": 35, "lattice_thermal_diffusivity_mm2_per_s": 10, "isochoric_heat_capacity_MJ_per_m3_K": 3.29, "heat_carriers": {"median_free_path_nm": 220, "median_speed_km_per_s": 6.2, "median_lifetime_ps": 38, "percent_of_heat_capacity_that_carries_half_the_heat": 0.17}, "frequency_below_which_heat_is_carried_cm-1": {"50%": 72, "90%": 351}, "percent_of_heat_by_frequency_cm-1": {"0 to 100": 58, "100 to 150": 15, "150 to 200": 2, "200 to 250": 6, "250 to 300": 4, "300 to 350": 4, "350 to 400": 4, "400 to 450": 3, "over 450": 4}, "percent_of_heat_by_branch": {"1": 22, "2": 41, "3": 8, "4": 1, "5": 1, "6": 0, "7 to 192": 26}, "modes_that_carry_the_most_heat": [{"branch": 1, "at": "q = (1/5, 0, 0)", "equivalent_wavevectors": 6, "frequency_cm-1": 51, "speed_km_per_s": 6.3, "lifetime_ps": 200, "percent_of_heat": 17.0}, {"branch": 2, "at": "q = (1/5, 0, 0)", "equivalent_wavevectors": 6, "frequency_cm-1": 51, "speed_km_per_s": 6.3, "lifetime_ps": 200, "percent_of_heat": 17.0}, {"branch": 2, "at": "q = (1/5, 1/5, 0)", "equivalent_wavevectors": 12, "frequency_cm-1": 72, "speed_km_per_s": 6.3, "lifetime_ps": 100, "percent_of_heat": 14.6}, {"branch": 2, "at": "q = (2/5, 1/5, 0)", "equivalent_wavevectors": 24, "frequency_cm-1": 111, "speed_km_per_s": 5.8, "lifetime_ps": 23, "percent_of_heat": 4.4}, {"branch": 3, "at": "q = (1/5, 1/5, 0)", "equivalent_wavevectors": 12, "frequency_cm-1": 108, "speed_km_per_s": 9.2, "lifetime_ps": 12, "percent_of_heat": 3.6}, {"branch": 3, "at": "q = (1/5, 0, 0)", "equivalent_wavevectors": 6, "frequency_cm-1": 72, "speed_km_per_s": 8.9, "lifetime_ps": 16, "percent_of_heat": 2.7}, {"branch": 2, "at": "q = (2/5, 0, 0)", "equivalent_wavevectors": 6, "frequency_cm-1": 99, "speed_km_per_s": 5.8, "lifetime_ps": 38, "percent_of_heat": 1.9}, {"branch": 1, "at": "q = (2/5, 0, 0)", "equivalent_wavevectors": 6, "frequency_cm-1": 99, "speed_km_per_s": 5.8, "lifetime_ps": 38, "percent_of_heat": 1.9}], "heat_capacity_weighted_anharmonic_linewidth_percent_of_frequency": 0.8, "cubic_forces_at_classical_thermal_displacements_percent_of_harmonic": 12, "four_phonon_percent_of_heat_carrying_phonons_scattering": 5, "tunnelling_percent_of_conductivity": null}, "structure": {"cell": {"a": 8.413}, "sites": [["Mg", "1a", 0, 0, 0], ["Mg", "3c", 0, 0.5, 0.5], ["Mg", "3d", 0.5, 0, 0], ["Mg", "12i", 0, 0.2501, 0.2501], ["Mg", "12j", 0.5, 0.2501, 0.2501], ["Zn", "1b", 0.5, 0.5, 0.5], ["O", "6e", 0.2499, 0, 0], ["O", "6f", 0.2472, 0.5, 0.5], ["O", "8g", 0.2502, 0.2502, 0.2502], ["O", "12h", 0.2498, 0.5, 0]], "relaxed_in": "r²SCAN", "starting_structure": "a guess, made by putting other elements into another crystal's structure, and relaxing or resizing it with learned potentials"}, "ground_state": {"method": "r²SCAN", "program": "dft", "energy_above_hull_meV_per_atom": 3, "magnetic_order": "none"}, "notes_on_the_results": {"notes": ["The conductivity would be 5% higher without four-phonon scattering, and unchanged in the relaxation-time approximation.", "Our own correction for the longest sound waves, which phono3py's mesh samples poorly, gives 19% of the conductivity.", "Tunnelling isn't calculated again for the mean values without four-phonon scattering, with one isotope of each element and in grains, but is held at 4.8 W/(m K).", "By the fitted force constants, the lowest optical mode at Γ is 166 cm⁻¹, with 81% of its kinetic energy on Zn and 13% on Mg; and the lowest mode of the waves that double the cell, at X, is 118 cm⁻¹, moving the atoms mostly across the wavevector, with 47% of its kinetic energy on Mg (26% on Mg5 and 12% on Mg4), 30% on O (11% on O4 and 10% on O2) and 24% on Zn.", "A separate calculation of its harmonic spectrum, by frozen waves, found no imaginary mode at its own wavevectors."]}, "run_times": {"this_property": ["Drawing of randomly displaced supercells: 4 s on 4 vCPUs (Intel Xeon).", "r²SCAN single point, 26 runs: from 16 s (256 atoms, 1 k-point) to 2.0 min (320 atoms, 4 k-points) on 16 vCPUs (AMD EPYC), summing to 14 min.", "r²SCAN DFPT permittivity and Born charges with their ground state (64 atoms, 3×3×3 k-mesh, further k-points of its own for the field's response): 41 s on 16 vCPUs (AMD EPYC).", "phono3py and FourPhonon, phonon Boltzmann transport with three-phonon scattering and randomly sampled four-phonon processes, after a fit of force constants to given forces (64 atoms, 125 three-phonon q-points): 6.2 min on 16 vCPUs (AMD EPYC).", "Together these used 5.7 vCPU-hours."]}}